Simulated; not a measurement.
{"material": "P-3m1 Ti₂O(0001) on P-3m1 Nd₂O₃(0001)", "family": "metals on semiconductors and insulators", "design": {"substrate": "Nd2O3", "film": "Ti2O", "fit": 1}, "method": "One abrupt interface between two stoichiometric slabs in vacuum, at 0 K, with the film strained to the substrate. Indices are on the axes of each space group's standard setting. Each crystal was relaxed beforehand in r²SCAN+rVV10 in VASP. The learned potential PET-MAD ranked its faces and endings, and with D3 chose the arrangement, and but for magnetic metals and some other magnets set the film's thinning and inner displacements and each slab's far face, which DFT holds as they are. r²SCAN+rVV10 in our DFT code (PAW, 480 eV, dipole correction) relaxed up to 6 Å on each side of the interface, and the same atoms of each slab alone, for up to three pairs of endings. The values are those of the pair with the highest work of separation less the cost of its two cuts, which is the potential's less what the bare slabs gain in DFT. Band edges are those of the unstrained bulk crystals in HSE06, plus any spin–orbit shift from r²SCAN in VASP, lined up by the atoms' potentials in each slab's middle, and followed to the interface along any field there.", "check_against_measurements": {"summary": "The barriers were compared with published measurements on 249 pairs, whatever face was measured and with a pair's two barriers related by its measured gap, and were 0.45 eV off for electrons and 0.53 for holes (root mean square), with the largest misses on wide gaps. Their differences between two substrates under one metal beat predicting none, though for electrons only narrowly without the gaps of over 5 eV, but those between two metals on one substrate didn't: they were 0.44 eV off against 0.38, though 70% of those measured at 0.2 eV or more had the right sign. The works were compared with those of 62 pairs, mostly from liquid drops on ceramics or glass and then raised by 28% (the median by which the solid metals' calculated surface energies exceed their liquids' measured surface tensions), and were 0.76 J/m² too high on average, most of all on nitrides, SiC and diamond, and their differences were worse than predicting none (1.04 against 0.54 J/m²). The dipole is unchecked. Where two metals' barriers were calculated to differ by 0.65 eV or more, the measured difference was typically a third of that, so a ranking of metals is the calculation's, and may not hold in real contacts. The 25 electron barriers that were calculated at 0.6 eV or less, with 1.5 eV or more for holes, were 0.5 eV too low on average. About a fifth of the library was added after this comparison: most of its magnets, ordered alloys and semimetals, every crystal of over 24 atoms, and those with Pr, Nd or a noble gas. Eleven electron barriers with those metals, seven of them Cr's, were then 0.77 eV off, or 0.43 without Cr on BN, which was 2.2 eV too low. Three more were stopped unfinished.", "properties": {"electron barrier": {"bar": "missed, with an error in a change of substrate of 0.63 eV, against a bar of 0.40 and 1.31 for predicting no change", "least_change_taken_as_resolved": "0.65 eV"}, "hole barrier": {"bar": "missed, with an error in a change of substrate of 0.80 eV, against a bar of 0.40 and 1.71 for predicting no change", "least_change_taken_as_resolved": "0.8 eV"}}, "failed": {"a barrier's change between two metals on one substrate": "an error of 0.44 eV, against a bar of 0.40 and 0.38 for predicting no change", "work of separation": "an error in a change of 1.04 J/m², against a bar of 0.45 and 0.54 for predicting no change"}}, "known_limit": "Against measurements of liquid metals on crystals with a gap, this method's works of separation did worse than predicting no change. They are those of ideal, clean faces, and can be many times the measured ones, above all on diamond, SiC and nitrides.", "warnings": ["The 4f electrons of Nd are held in the core, as for a trivalent atom, by pslibrary's PAW files with an added f projector that was set by agreement with VASP.", "In real Nd₂O₃, 4f levels can lie inside this gap, which may then be narrower by half an eV or more, and neither code has them.", "Nothing tests whether the two crystals would react, or whether this interface could be grown. Other faces, endings or oxygen contents can give very different values."], "caution": "Some of these results are doubtful; see the notes after them.", "substrate": {"formula": "Nd2O3", "space_group": "P-3m1", "lattice_lengths_A": [3.841, 3.841, 5.984], "face": "(0001)", "cells_in_the_ending": 1, "outer_planes_before_relaxing": "O, Nd at 0.6 Å, O at 2.1 Å", "hse06_gap_eV": 5.27, "r2scan_rvv10_gap_without_spin_orbit_coupling_eV": 4.22, "spin_orbit_coupling_included": true, "bare_ionisation_energy_eV": 6.74, "bare_electron_affinity_eV": 1.46}, "film": {"formula": "Ti2O", "space_group": "P-3m1", "lattice_lengths_A": [2.948, 2.948, 4.814], "face": "(0001)", "cells_in_the_ending": 1, "outer_planes_before_relaxing": "Ti, Ti at 2.2 Å", "note": "The lattice lengths are the unstrained crystal's, and the bare levels the strained film's.", "bare_work_function_eV": 4.77}, "fit": "7 cells of Ti₂O(0001) on 4 of Nd₂O₃(0001), with [41-50] along [11-20], in 51.1 Å² and 143 atoms; the film is strained by −1.5% and −1.5% in the plane and +1.1% along its normal", "values": {"electron_barrier_eV": 1.02, "hole_barrier_eV": 4.25, "work_of_separation_J_per_m2": 2.51, "shortest_distance_across_A": 2.06, "interface_dipole_eV": 2.28}, "standard_errors": {}, "definitions": {"electron_barrier_eV": "The substrate's conduction edge less the Fermi level.", "hole_barrier_eV": "The Fermi level less the substrate's valence edge.", "work_of_separation_J_per_m2": "The energy to part the interface into two relaxed slabs, with the film still strained.", "shortest_distance_across_A": "The shortest distance between an atom of the substrate and one of the film.", "interface_dipole_eV": "How far joining raises the film's levels against the substrate's, from where a common vacuum level puts them."}, "search": ["the learned potential PET-MAD, with D3's dispersion, relaxed 32 placings of 2 pairs of endings, and has a work of separation of 2.78 J/m² for this one", "Nd₂O₃ ends, before relaxing and in one cell of its face, in O, Nd at 0.6 Å, O at 2.1 Å", "Ti₂O ends, before relaxing and in one cell of its face, in Ti, Ti at 2.2 Å", "the potential has no spin, and was given La in place of Nd"], "other_endings": [], "bonding": "shortest distance across 2.06 Å (Ti–O, the film's atom first); contacts within 1.17 times their covalent radii and 0.7 Å of both atoms' shortest: Ti–O 23.5 per nm² at 2.06–2.29 Å", "structure": {"cell_A": [[7.682, 0.0, 0.0], [-3.841, 6.653, 0.0], [0.0, 0.0, 51.2]], "symbols": "O Nd O Nd O O Nd O Nd O O Nd O Nd O O Nd O Nd O O Nd O Nd O O Nd O Nd O O Nd O Nd O O Nd O Nd O O Nd O Nd O O Nd O Nd O O Nd O Nd O O Nd O Nd O O Nd O Nd O O Nd O Nd O O Nd O Nd O O Nd O Nd O O Ti Ti O Ti Ti O Ti Ti O Ti Ti O Ti Ti O Ti Ti O Ti Ti O Ti Ti O Ti Ti O Ti Ti O Ti Ti O Ti Ti O Ti Ti O Ti Ti O Ti Ti O Ti Ti O Ti Ti O Ti Ti O Ti Ti O Ti Ti O Ti Ti", "substrate_atoms": 80, "positions_from_the_learned_potential_A": [[-0.0, 2.22, 6.74], [1.92, 1.11, 7.42], [0.0, 0.01, 8.99], [-0.0, 2.22, 10.52], [1.92, 1.11, 11.22], [-0.0, 2.22, 13.03], [1.92, 1.11, 13.67], [0.0, 0.0, 15.15], [-0.0, 2.22, 16.63], [1.92, 1.11, 17.27], [-0.0, 2.22, 19.01], [1.92, 1.11, 19.65], [0.0, 0.0, 21.13], [-0.0, 2.22, 22.61], [1.92, 1.11, 23.25], [0.01, 2.21, 25.09], [1.92, 1.1, 25.74], [0.08, 0.01, 27.44], [0.02, 2.18, 28.82], [1.92, 0.76, 30.16], [-1.92, 5.54, 6.74], [-0.0, 4.43, 7.42], [-1.92, 3.33, 8.99], [-1.92, 5.54, 10.52], [0.0, 4.44, 11.22], [-1.92, 5.54, 13.03], [-0.0, 4.44, 13.67], [-1.92, 3.33, 15.15], [-1.92, 5.54, 16.63], [-0.0, 4.44, 17.27], [-1.92, 5.54, 19.01], [-0.0, 4.44, 19.65], [-1.92, 3.33, 21.13], [-1.92, 5.54, 22.61], [-0.0, 4.44, 23.25], [-1.92, 5.54, 25.1], [-0.01, 4.41, 25.72], [-1.92, 3.34, 27.3], [-1.91, 5.39, 28.8], [0.16, 5.11, 30.21], [3.84, 2.22, 6.74], [5.76, 1.11, 7.42], [3.84, 0.01, 8.99], [3.84, 2.22, 10.52], [5.76, 1.11, 11.22], [3.84, 2.22, 13.03], [5.76, 1.11, 13.67], [-0.0, 6.65, 15.15], [3.84, 2.22, 16.63], [5.76, 1.11, 17.27], [3.84, 2.22, 19.01], [5.76, 1.11, 19.65], [-0.0, 6.65, 21.13], [3.84, 2.22, 22.61], [5.76, 1.11, 23.25], [3.83, 2.22, 25.09], [5.76, 1.15, 25.72], [3.78, 0.04, 27.43], [3.81, 2.23, 28.81], [5.81, 2.96, 30.16], [1.92, 5.54, 6.74], [3.84, 4.43, 7.42], [1.92, 3.33, 8.99], [1.92, 5.54, 10.52], [3.84, 4.44, 11.22], [1.92, 5.54, 13.03], [3.84, 4.44, 13.67], [1.92, 3.33, 15.15], [1.92, 5.54, 16.63], [3.84, 4.44, 17.27], [1.92, 5.54, 19.01], [3.84, 4.44, 19.65], [1.92, 3.33, 21.13], [1.92, 5.54, 22.61], [3.84, 4.44, 23.25], [1.92, 5.56, 25.17], [3.85, 4.42, 25.71], [1.91, 3.28, 27.43], [1.93, 5.65, 28.58], [3.65, 4.73, 30.07], [4.66, 1.56, 44.46], [1.37, 6.63, 43.55], [3.57, 0.29, 41.2], [4.66, 1.56, 39.91], [1.37, 6.63, 38.6], [3.55, 0.29, 36.35], [4.66, 1.53, 35.05], [1.37, 6.58, 33.7], [3.54, 0.1, 31.38], [1.91, 0.61, 44.46], [-1.38, 5.68, 43.55], [-3.02, 6.0, 41.2], [1.92, 0.61, 39.91], [-1.38, 5.68, 38.6], [-3.03, 6.01, 36.35], [1.92, 0.61, 35.0], [-1.46, 5.68, 33.63], [-3.34, 6.23, 31.43], [0.27, 5.36, 44.46], [0.82, 3.78, 43.55], [-0.82, 4.1, 41.2], [0.27, 5.37, 39.91], [0.82, 3.78, 38.6], [-0.83, 4.11, 36.36], [0.23, 5.39, 35.02], [0.84, 3.79, 33.81], [-0.69, 3.88, 31.58], [3.01, 6.31, 44.46], [3.56, 4.73, 43.55], [1.92, 5.05, 41.2], [3.01, 6.32, 39.91], [3.56, 4.73, 38.6], [1.91, 5.05, 36.35], [3.0, 6.35, 35.04], [3.53, 4.75, 33.78], [1.9, 4.85, 31.46], [-2.48, 4.41, 44.46], [5.76, 2.83, 43.55], [4.11, 3.15, 41.2], [-2.47, 4.42, 39.91], [5.76, 2.83, 38.6], [4.11, 3.15, 36.36], [-2.47, 4.46, 35.05], [5.76, 2.83, 33.83], [4.31, 3.44, 31.58], [-0.28, 2.51, 44.46], [0.27, 0.92, 43.55], [6.31, 1.25, 41.2], [-0.28, 2.51, 39.91], [0.27, 0.93, 38.6], [6.3, 1.25, 36.37], [-0.27, 2.52, 35.09], [0.24, 0.99, 33.74], [5.99, 1.3, 31.47], [2.46, 3.46, 44.46], [3.01, 1.88, 43.55], [1.37, 2.2, 41.2], [2.46, 3.46, 39.91], [3.01, 1.88, 38.6], [1.37, 2.19, 36.36], [2.49, 3.44, 35.06], [3.09, 1.86, 33.71], [1.52, 2.13, 31.63]], "relaxed_positions_A": [[-0.0, 2.22, 6.74], [1.92, 1.11, 7.42], [0.0, 0.01, 8.99], [-0.0, 2.22, 10.52], [1.92, 1.11, 11.22], [0.0, 2.22, 13.03], [1.92, 1.11, 13.67], [0.0, 0.0, 15.15], [0.0, 2.22, 16.63], [1.92, 1.11, 17.27], [0.0, 2.22, 19.01], [1.92, 1.11, 19.65], [0.0, 0.0, 21.13], [0.0, 2.22, 22.61], [1.92, 1.11, 23.25], [-0.02, 2.21, 25.0], [1.92, 1.09, 25.66], [0.17, -0.05, 27.22], [0.03, 2.19, 28.62], [1.92, 0.77, 29.89], [-1.92, 5.54, 6.74], [-0.0, 4.43, 7.42], [-1.92, 3.33, 8.99], [-1.92, 5.54, 10.52], [0.0, 4.44, 11.22], [-1.92, 5.54, 13.03], [0.0, 4.44, 13.67], [-1.92, 3.33, 15.15], [-1.92, 5.54, 16.63], [0.0, 4.44, 17.27], [-1.92, 5.54, 19.01], [0.0, 4.44, 19.65], [-1.92, 3.33, 21.13], [-1.92, 5.54, 22.61], [0.0, 4.44, 23.25], [-1.92, 5.52, 24.96], [-0.01, 4.42, 25.64], [-1.94, 3.42, 27.1], [-1.89, 5.39, 28.61], [0.16, 5.14, 29.93], [3.84, 2.22, 6.74], [5.76, 1.11, 7.42], [3.84, 0.01, 8.99], [3.84, 2.22, 10.52], [5.76, 1.11, 11.22], [3.84, 2.22, 13.03], [5.76, 1.11, 13.67], [0.0, 6.65, 15.15], [3.84, 2.22, 16.63], [5.76, 1.11, 17.27], [3.84, 2.22, 19.01], [5.76, 1.11, 19.65], [0.0, 6.65, 21.13], [3.84, 2.22, 22.61], [5.76, 1.11, 23.25], [3.85, 2.22, 24.99], [5.75, 1.17, 25.66], [3.7, -0.01, 27.2], [3.77, 2.29, 28.65], [5.8, 3.05, 29.9], [1.92, 5.54, 6.74], [3.84, 4.43, 7.42], [1.92, 3.33, 8.99], [1.92, 5.54, 10.52], [3.84, 4.44, 11.22], [1.92, 5.54, 13.03], [3.84, 4.44, 13.67], [1.92, 3.33, 15.15], [1.92, 5.54, 16.63], [3.84, 4.44, 17.27], [1.92, 5.54, 19.01], [3.84, 4.44, 19.65], [1.92, 3.33, 21.13], [1.92, 5.54, 22.61], [3.84, 4.44, 23.25], [1.92, 5.58, 25.09], [3.86, 4.43, 25.64], [1.9, 3.16, 27.16], [1.95, 5.8, 28.49], [3.69, 4.76, 29.8], [4.66, 1.57, 44.22], [1.37, 6.64, 43.31], [3.57, 0.3, 40.96], [4.66, 1.57, 39.67], [1.37, 6.64, 38.36], [3.56, 0.3, 36.12], [4.66, 1.53, 34.8], [1.38, 6.6, 33.42], [3.53, 0.12, 31.11], [1.92, 0.62, 44.22], [-1.38, 5.68, 43.31], [-3.02, 6.01, 40.96], [1.92, 0.62, 39.67], [-1.37, 5.69, 38.36], [-3.02, 6.01, 36.13], [1.93, 0.62, 34.77], [-1.46, 5.68, 33.37], [-3.39, 6.25, 31.18], [0.27, 5.37, 44.22], [0.82, 3.78, 43.31], [-0.82, 4.1, 40.96], [0.27, 5.37, 39.67], [0.82, 3.79, 38.36], [-0.83, 4.11, 36.13], [0.24, 5.4, 34.79], [0.84, 3.79, 33.59], [-0.65, 3.88, 31.35], [3.01, 6.32, 44.22], [3.56, 4.73, 43.31], [1.92, 5.06, 40.96], [3.02, 6.32, 39.67], [3.56, 4.74, 38.36], [1.92, 5.06, 36.13], [3.01, 6.34, 34.82], [3.55, 4.75, 33.54], [1.92, 4.8, 31.24], [-2.47, 4.42, 44.22], [5.76, 2.83, 43.31], [4.12, 3.15, 40.96], [-2.47, 4.42, 39.67], [5.76, 2.84, 38.36], [4.12, 3.15, 36.13], [-2.46, 4.45, 34.82], [5.78, 2.84, 33.56], [4.35, 3.49, 31.35], [-0.28, 2.52, 44.22], [0.27, 0.93, 43.31], [6.31, 1.25, 40.96], [-0.28, 2.52, 39.67], [0.27, 0.94, 38.36], [6.31, 1.25, 36.13], [-0.27, 2.52, 34.86], [0.23, 0.99, 33.49], [5.97, 1.34, 31.14], [2.46, 3.47, 44.22], [3.01, 1.88, 43.31], [1.37, 2.2, 40.96], [2.47, 3.47, 39.67], [3.02, 1.89, 38.36], [1.38, 2.2, 36.13], [2.49, 3.44, 34.83], [3.09, 1.87, 33.42], [1.46, 2.14, 31.39]], "largest_force_eV_per_A": 0.062}, "notes_on_the_results": {"warnings": ["The joined cell has rearranged, moving an atom of O in Nd₂O₃ by 2.1 Å, and another search could end elsewhere."]}, "run_times": ["structure search with the learned potential PET-MAD and D3 (143 atoms): 183 s on 16 vCPUs (Intel Xeon).", "r²SCAN+rVV10 potentials and edges of a bulk crystal in our DFT code (5 atoms): 8 s on 16 vCPUs (AMD EPYC).", "HSE06 band edges of a bulk crystal in our DFT code (5 atoms): 29 s on 16 vCPUs (AMD EPYC).", "r²SCAN+rVV10 relaxation of a slab in our DFT code, 3 runs (63 to 143 atoms): 183 to 2,671 s each on 16 vCPUs (AMD EPYC, Intel Xeon).", "r²SCAN+rVV10 single point of a slab in our DFT code (143 atoms): 268 s on 60 vCPUs (Intel Xeon).", "r²SCAN+rVV10 single point of a slab in our DFT code, 2 runs (63 to 80 atoms): 87 to 322 s each on 16 vCPUs (AMD EPYC, Intel Xeon)."]}